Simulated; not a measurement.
{"series": "Pairs of Nb on a site of Zr with a defect on a site of Zr in monoclinic ZrO2, at the charge 0", "what_changes": "the partner", "about": "These values are gathered from the members' own records, and the series may have further members that aren't given here. A pair of members is compared in the methods that have both. The methods disagree on it if two put it in opposite orders, each by more than any stated margin, and it's otherwise too close to tell if one is within that margin. Signs are counted likewise. A percentage is null where the mean size is within the margin. Agreement between methods doesn't show that they're right.", "quantities": [{"quantity": "the relaxation volume, in Å³", "methods_and_checks": ["Plane-wave PAW DFT, from supercells' stresses, with each method on its own lattice. Against measurements, and as a share of their mean size, HSE06 missed the volumes of 12 dopants in Si, Ge, GaAs and diamond by 20% on average, the pressure shifts of 16 levels in Si, Ge, GaAs and InP by 19%, and the traceless dipoles of 6 defects in Si and diamond by 26%, with every clear sign right. Most of those levels' shifts are largely the band's own. No other host was checked, and so no oxide or nitride."], "members": [{"member": "Ga on a site of Zr", "HSE06": -6.3, "DD-r²SCAN": -6.0, "r²SCAN": -5.6}, {"member": "La on a site of Zr", "HSE06": 10.0, "DD-r²SCAN": 9.3, "r²SCAN": 9.5}, {"member": "Sc on a site of Zr", "HSE06": -4.4, "DD-r²SCAN": -4.6, "r²SCAN": -4.5}, {"member": "Si on a site of Zr", "HSE06": -1.8, "DD-r²SCAN": 0.5, "r²SCAN": 0.4}, {"member": "Y on a site of Zr", "HSE06": 2.4, "DD-r²SCAN": 2.1, "r²SCAN": 2.3, "HSEsol": 1.9}], "agreement": {"margin": 0.7, "all methods": {"on_each_member's_sign": {"agree": 4, "disagree": 0, "too_close_to_tell": 1}, "on_each_pair's_order": {"agree": 10, "disagree": 0}}, "DD-r²SCAN against HSE06": {"on_each_member's_sign": {"agree": 4, "disagree": 0, "too_close_to_tell": 1}, "on_each_pair's_order": {"agree": 10, "disagree": 0}, "mean_difference": 0.28, "mean_absolute_difference_as_percent_of_the_mean_size": 15.3, "mean_absolute_difference_in_changes_between_members_as_percent_of_their_mean_size": 16.8}, "r²SCAN against HSE06": {"on_each_member's_sign": {"agree": 4, "disagree": 0, "too_close_to_tell": 1}, "on_each_pair's_order": {"agree": 10, "disagree": 0}, "mean_difference": 0.44, "mean_absolute_difference_as_percent_of_the_mean_size": 14.5, "mean_absolute_difference_in_changes_between_members_as_percent_of_their_mean_size": 15.7}}}]}